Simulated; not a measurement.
{"material": "Cmcm TaB(010) on F-43m CdSe(110)", "family": "metals on semiconductors and insulators", "design": {"substrate": "CdSe F-43m", "film": "TaB", "fit": 1}, "method": "One abrupt interface between two stoichiometric slabs in vacuum, at 0 K, with the film strained to the substrate. Indices are on the axes of each space group's standard setting. Each crystal was relaxed beforehand in r²SCAN+rVV10 in VASP. The learned potential PET-MAD ranked its faces and endings, and with D3 chose the arrangement, and but for magnetic metals and some other magnets set the film's thinning and inner displacements and each slab's far face, which DFT holds as they are. r²SCAN+rVV10 in our DFT code (PAW, 480 eV, dipole correction) relaxed up to 6 Å on each side of the interface, and the same atoms of each slab alone, for up to three pairs of endings. The values are those of the pair with the highest work of separation less the cost of its two cuts, which is the potential's less what the bare slabs gain in DFT. Band edges are those of the unstrained bulk crystals in HSE06, plus any spin–orbit shift from r²SCAN in VASP, lined up by the atoms' potentials in each slab's middle, and followed to the interface along any field there.", "check_against_measurements": {"summary": "The barriers were compared with published measurements on 249 pairs, whatever face was measured and with a pair's two barriers related by its measured gap, and were 0.45 eV off for electrons and 0.53 for holes (root mean square), with the largest misses on wide gaps. Their differences between two substrates under one metal beat predicting none, though for electrons only narrowly without the gaps of over 5 eV, but those between two metals on one substrate didn't: they were 0.44 eV off against 0.38, though 70% of those measured at 0.2 eV or more had the right sign. The works were compared with those of 62 pairs, mostly from liquid drops on ceramics or glass and then raised by 28% (the median by which the solid metals' calculated surface energies exceed their liquids' measured surface tensions), and were 0.76 J/m² too high on average, most of all on nitrides, SiC and diamond, and their differences were worse than predicting none (1.04 against 0.54 J/m²). The dipole is unchecked. Where two metals' barriers were calculated to differ by 0.65 eV or more, the measured difference was typically a third of that, so a ranking of metals is the calculation's, and may not hold in real contacts. The 25 electron barriers that were calculated at 0.6 eV or less, with 1.5 eV or more for holes, were 0.5 eV too low on average. About a fifth of the library was added after this comparison: most of its magnets, ordered alloys and semimetals, every crystal of over 24 atoms, and those with Pr, Nd or a noble gas. Eleven electron barriers with those metals, seven of them Cr's, were then 0.77 eV off, or 0.43 without Cr on BN, which was 2.2 eV too low. Three more were stopped unfinished.", "properties": {"electron barrier": {"bar": "missed, with an error in a change of substrate of 0.63 eV, against a bar of 0.40 and 1.31 for predicting no change", "least_change_taken_as_resolved": "0.65 eV"}, "hole barrier": {"bar": "missed, with an error in a change of substrate of 0.80 eV, against a bar of 0.40 and 1.71 for predicting no change", "least_change_taken_as_resolved": "0.8 eV"}}, "failed": {"a barrier's change between two metals on one substrate": "an error of 0.44 eV, against a bar of 0.40 and 0.38 for predicting no change", "work of separation": "an error in a change of 1.04 J/m², against a bar of 0.45 and 0.54 for predicting no change"}}, "known_limit": "Against measurements of liquid metals on crystals with a gap, this method's works of separation did worse than predicting no change. They are those of ideal, clean faces, and can be many times the measured ones, above all on diamond, SiC and nitrides. Our DFT code often warns that a k-mesh, which is shifted off Γ, lacks the crystal's symmetry. For 107 bulk crystals with that warning, the HSE06 gaps were within 0.1 eV of VASP's. Its effect on the slabs is untested.", "warnings": ["Nothing tests how far the two crystals would react in time, or whether this interface could be grown. Other faces, endings or oxygen contents can give very different values."], "caution": "Some of these results are doubtful; see the notes after them.", "substrate": {"formula": "CdSe", "space_group": "F-43m", "lattice_lengths_A": [6.111, 6.111, 6.111], "face": "(110)", "cells_in_the_ending": 1, "outer_planes_before_relaxing": "CdSe, CdSe at 2.2 Å", "on_the_relaxed_bare_face": "each element's outermost atom lies at a depth of 0.0 Å for Se and 0.7 Å for Cd", "hse06_gap_eV": 1.39, "r2scan_rvv10_gap_without_spin_orbit_coupling_eV": 1.01, "spin_orbit_coupling_included": true, "bare_ionisation_energy_eV": 6.18, "bare_electron_affinity_eV": 4.79}, "film": {"formula": "TaB", "space_group": "Cmcm", "lattice_lengths_A": [3.273, 8.664, 3.15], "face": "(010)", "cells_in_the_ending": 1, "outer_planes_before_relaxing": "Ta, B at 0.7 Å, B at 1.8 Å, Ta at 2.5 Å", "on_the_relaxed_bare_face": "each element's outermost atom lies at a depth of 0.0 Å for Ta and 0.8 Å for B", "note": "The lattice lengths are the unstrained crystal's, and the bare levels the strained film's.", "bare_work_function_eV": 4.6}, "fit": "8 cells of TaB(010) on 3 of CdSe(110), with [001] along [001], in 79.2 Å² and 162 atoms; the film is strained by −1.0% and −3.0% in the plane and +1.3% along its normal", "values": {"electron_barrier_eV": -0.23, "hole_barrier_eV": 1.62, "work_of_separation_J_per_m2": 2.43, "shortest_distance_across_A": 2.6, "interface_dipole_eV": 0.04}, "standard_errors": {"electron_barrier_eV": 0.23, "hole_barrier_eV": 0.23, "interface_dipole_eV": 0.23}, "definitions": {"electron_barrier_eV": "The substrate's conduction edge less the Fermi level.", "hole_barrier_eV": "The Fermi level less the substrate's valence edge.", "work_of_separation_J_per_m2": "The energy to part the interface into two relaxed slabs, with the film still strained.", "shortest_distance_across_A": "The shortest distance between an atom of the substrate and one of the film.", "interface_dipole_eV": "How far joining raises the film's levels against the substrate's, from where a common vacuum level puts them.", "standard_errors": "Rough allowances for tied endings, a field in a slab, charge in r²SCAN's bands or a semimetal's gap on the k-mesh. They aren't statistical, and leave out the method's own error."}, "search": ["the learned potential PET-MAD, with D3's dispersion, relaxed 32 placings of 2 pairs of endings, and has a work of separation of 2.19 J/m² for this one", "CdSe ends, before relaxing and in one cell of its face, in CdSe, CdSe at 2.2 Å", "TaB ends, before relaxing and in one cell of its face, in Ta, B at 0.7 Å, B at 1.8 Å, Ta at 2.5 Å"], "other_endings": ["in the same DFT with TaB ending in B, Ta at 0.7 Å, Ta at 2.5 Å, which ranks 1.79 J/m² behind: electron barrier −0.15 eV, hole barrier 1.54 eV, dipole +0.21 eV and work of separation 0.76 J/m², with a bare work function of 4.85 eV for TaB and B–Se nearest across (its joined cell's furthest atom, of Ta, moved 0.61 Å; less sure, for charge in r²SCAN's own bands and a negative barrier)"], "bonding": "shortest distance across 2.60 Å (Ta–Se, the film's atom first); contacts within 1.17 times their covalent radii and 0.7 Å of both atoms' shortest: Ta–Se 10.1 per nm² at 2.60–2.82 Å, Ta–Cd 15.1 per nm² at 2.94–3.15 Å", "structure": {"cell_A": [[0.0, 6.111, 0.0], [-12.963, 0.0, 0.0], [0.0, 0.0, 50.4]], "symbols": "Cd Se Cd Se Cd Se Cd Se Cd Se Cd Se Cd Se Cd Se Cd Se Cd Se Cd Se Cd Se Cd Se Cd Se Cd Se Cd Se Cd Se Cd Se Cd Se Cd Se Cd Se Cd Se Cd Se Cd Se Cd Se Cd Se Cd Se Cd Se Cd Se Cd Se Cd Se Cd Se Cd Se Ta B B Ta Ta B B Ta Ta B B Ta Ta B B Ta Ta B B Ta Ta B B Ta Ta B B Ta Ta B B Ta Ta B B Ta Ta B B Ta Ta B B Ta Ta B B Ta Ta B B Ta Ta B B Ta Ta B B Ta Ta B B Ta Ta B B Ta Ta B B Ta Ta B B Ta Ta B B Ta Ta B B Ta Ta B B Ta Ta B B Ta Ta B B Ta", "substrate_atoms": 66, "positions_from_the_learned_potential_A": [[-8.64, 0.48, 8.25], [-6.48, 1.69, 7.52], [-6.48, 3.07, 9.74], [-8.64, 4.6, 9.91], [-8.64, 0.04, 12.07], [-6.48, 1.57, 11.98], [-6.48, 3.06, 14.17], [-8.64, 4.58, 14.17], [-8.64, 0.0, 16.33], [-6.48, 1.53, 16.33], [-6.48, 3.06, 18.49], [-8.64, 4.58, 18.49], [-8.64, 0.0, 20.65], [-6.48, 1.53, 20.65], [-6.48, 3.06, 22.82], [-8.64, 4.58, 22.82], [-8.63, 0.08, 24.87], [-6.44, 1.51, 24.95], [-6.59, 3.08, 27.0], [-8.7, 4.64, 26.97], [-8.42, 5.28, 29.49], [-6.07, 2.18, 29.51], [-4.32, 0.48, 8.25], [-2.15, 1.69, 7.52], [-2.16, 3.07, 9.74], [-4.32, 4.6, 9.91], [-4.32, 0.04, 12.07], [-2.16, 1.57, 11.98], [-2.16, 3.06, 14.17], [-4.32, 4.58, 14.17], [-4.32, 0.0, 16.33], [-2.16, 1.53, 16.33], [-2.16, 3.06, 18.49], [-4.32, 4.58, 18.49], [-4.32, 0.0, 20.65], [-2.16, 1.53, 20.65], [-2.16, 3.06, 22.82], [-4.32, 4.58, 22.82], [-4.25, 0.02, 24.95], [-2.13, 1.58, 25.07], [-2.19, 3.12, 27.22], [-4.36, 4.62, 27.12], [-5.22, 5.3, 29.5], [-2.01, 2.13, 29.81], [-12.96, 0.48, 8.25], [-10.8, 1.69, 7.52], [-10.8, 3.07, 9.74], [-12.96, 4.6, 9.91], [-12.96, 0.04, 12.07], [-10.8, 1.57, 11.98], [-10.8, 3.06, 14.17], [0.0, 4.58, 14.17], [0.0, 0.0, 16.33], [-10.8, 1.53, 16.33], [-10.8, 3.06, 18.49], [0.0, 4.58, 18.49], [0.0, 0.0, 20.65], [-10.8, 1.53, 20.65], [-10.8, 3.06, 22.82], [0.0, 4.58, 22.82], [-0.04, 6.06, 24.99], [-10.85, 1.48, 24.94], [-10.85, 3.04, 27.0], [-12.96, 4.62, 27.22], [-11.78, 5.34, 29.5], [-9.94, 2.16, 29.37], [-3.62, 5.19, 42.88], [-2.0, 0.6, 42.08], [-2.0, 5.19, 41.13], [-0.38, 0.6, 40.34], [-2.0, 5.19, 38.52], [-0.38, 0.6, 37.77], [-3.62, 5.19, 36.74], [-2.0, 0.6, 36.0], [-3.63, 5.19, 34.16], [-2.0, 0.6, 33.44], [-2.01, 5.19, 32.42], [-0.45, 0.63, 31.62], [-0.38, 5.19, 42.88], [-11.72, 0.6, 42.08], [-11.72, 5.19, 41.13], [-10.1, 0.6, 40.34], [-11.72, 5.19, 38.52], [-10.1, 0.6, 37.77], [-0.38, 5.19, 36.74], [-11.72, 0.6, 35.99], [-0.37, 5.19, 34.16], [-11.73, 0.61, 33.34], [-11.74, 5.18, 32.41], [-10.13, 0.62, 31.51], [-10.1, 5.19, 42.88], [-8.48, 0.6, 42.08], [-8.48, 5.19, 41.13], [-6.86, 0.6, 40.34], [-8.48, 5.19, 38.52], [-6.86, 0.6, 37.77], [-10.1, 5.19, 36.74], [-8.48, 0.61, 35.98], [-10.1, 5.19, 34.12], [-8.48, 0.6, 33.32], [-8.48, 5.19, 32.4], [-6.81, 0.61, 31.56], [-6.86, 5.19, 42.88], [-5.24, 0.6, 42.08], [-5.24, 5.19, 41.13], [-3.62, 0.6, 40.34], [-5.24, 5.19, 38.52], [-3.62, 0.6, 37.77], [-6.86, 5.19, 36.74], [-5.24, 0.6, 35.99], [-6.86, 5.19, 34.14], [-5.23, 0.6, 33.37], [-5.22, 5.18, 32.43], [-3.56, 0.64, 31.62], [-3.62, 2.13, 42.88], [-2.0, 3.66, 42.08], [-2.0, 2.13, 41.13], [-0.38, 3.66, 40.34], [-2.0, 2.13, 38.52], [-0.38, 3.66, 37.77], [-3.62, 2.13, 36.74], [-2.0, 3.66, 36.0], [-3.63, 2.13, 34.2], [-2.0, 3.67, 33.43], [-2.01, 2.13, 32.57], [-0.46, 3.64, 31.61], [-0.38, 2.13, 42.88], [-11.72, 3.66, 42.08], [-11.72, 2.13, 41.13], [-10.1, 3.66, 40.34], [-11.72, 2.13, 38.52], [-10.1, 3.66, 37.77], [-0.38, 2.13, 36.74], [-11.72, 3.66, 35.99], [-0.36, 2.13, 34.18], [-11.73, 3.66, 33.33], [-11.76, 2.14, 32.37], [-10.11, 3.65, 31.52], [-10.1, 2.13, 42.88], [-8.48, 3.66, 42.08], [-8.48, 2.13, 41.13], [-6.86, 3.66, 40.34], [-8.48, 2.13, 38.52], [-6.86, 3.66, 37.77], [-10.1, 2.13, 36.74], [-8.48, 3.66, 35.98], [-10.1, 2.13, 34.11], [-8.48, 3.66, 33.33], [-8.46, 2.13, 32.37], [-6.81, 3.65, 31.56], [-6.86, 2.13, 42.88], [-5.24, 3.66, 42.08], [-5.24, 2.13, 41.13], [-3.62, 3.66, 40.34], [-5.24, 2.13, 38.52], [-3.62, 3.66, 37.77], [-6.86, 2.13, 36.74], [-5.24, 3.66, 35.99], [-6.86, 2.13, 34.14], [-5.23, 3.66, 33.38], [-5.2, 2.13, 32.45], [-3.57, 3.62, 31.61]], "relaxed_positions_A": [[-8.64, 0.48, 8.25], [-6.48, 1.69, 7.52], [-6.48, 3.07, 9.74], [-8.64, 4.6, 9.91], [-8.64, 0.04, 12.07], [-6.48, 1.57, 11.98], [-6.48, 3.06, 14.17], [-8.64, 4.58, 14.17], [-8.64, 0.0, 16.33], [-6.48, 1.53, 16.33], [-6.48, 3.06, 18.49], [-8.64, 4.58, 18.49], [-8.64, 0.0, 20.65], [-6.48, 1.53, 20.65], [-6.48, 3.06, 22.82], [-8.64, 4.58, 22.82], [-8.64, 0.09, 24.88], [-6.42, 1.48, 24.92], [-6.57, 3.1, 26.94], [-8.68, 4.63, 26.95], [-8.45, 5.32, 29.49], [-6.25, 2.25, 29.49], [-4.32, 0.48, 8.25], [-2.15, 1.69, 7.52], [-2.16, 3.07, 9.74], [-4.32, 4.6, 9.91], [-4.32, 0.04, 12.07], [-2.16, 1.57, 11.98], [-2.16, 3.06, 14.17], [-4.32, 4.58, 14.17], [-4.32, 0.0, 16.33], [-2.16, 1.53, 16.33], [-2.16, 3.06, 18.49], [-4.32, 4.58, 18.49], [-4.32, 0.0, 20.65], [-2.16, 1.53, 20.65], [-2.16, 3.06, 22.82], [-4.32, 4.58, 22.82], [-4.23, -0.0, 24.98], [-2.13, 1.58, 25.06], [-2.15, 3.06, 27.27], [-4.34, 4.56, 27.1], [-5.12, 5.36, 29.5], [-2.01, 2.15, 29.85], [-12.96, 0.48, 8.25], [-10.8, 1.69, 7.52], [-10.8, 3.07, 9.74], [-12.96, 4.6, 9.91], [-12.96, 0.04, 12.07], [-10.8, 1.57, 11.98], [-10.8, 3.06, 14.17], [0.0, 4.58, 14.17], [0.0, 0.0, 16.33], [-10.8, 1.53, 16.33], [-10.8, 3.06, 18.49], [0.0, 4.58, 18.49], [0.0, 0.0, 20.65], [-10.8, 1.53, 20.65], [-10.8, 3.06, 22.82], [0.0, 4.58, 22.82], [-0.04, 6.06, 25.0], [-10.85, 1.49, 24.93], [-10.84, 3.09, 26.98], [-12.96, 4.62, 27.21], [-11.8, 5.34, 29.54], [-10.06, 2.16, 29.43], [-3.62, 5.19, 42.92], [-2.0, 0.6, 42.11], [-1.99, 5.19, 41.17], [-0.37, 0.6, 40.38], [-1.99, 5.19, 38.56], [-0.37, 0.61, 37.81], [-3.62, 5.19, 36.78], [-2.0, 0.6, 36.04], [-3.63, 5.19, 34.2], [-2.0, 0.59, 33.45], [-2.01, 5.19, 32.44], [-0.45, 0.61, 31.63], [-0.37, 5.19, 42.92], [-11.72, 0.6, 42.11], [-11.72, 5.19, 41.17], [-10.1, 0.6, 40.38], [-11.72, 5.19, 38.56], [-10.1, 0.61, 37.81], [-0.38, 5.19, 36.78], [-11.71, 0.61, 36.02], [-0.37, 5.19, 34.2], [-11.73, 0.61, 33.35], [-11.74, 5.19, 32.45], [-10.13, 0.59, 31.53], [-10.1, 5.19, 42.92], [-8.48, 0.6, 42.11], [-8.48, 5.19, 41.17], [-6.86, 0.6, 40.38], [-8.48, 5.19, 38.56], [-6.86, 0.61, 37.81], [-10.1, 5.19, 36.78], [-8.48, 0.61, 36.02], [-10.1, 5.19, 34.16], [-8.47, 0.6, 33.33], [-8.47, 5.19, 32.43], [-6.81, 0.58, 31.55], [-6.86, 5.19, 42.92], [-5.24, 0.6, 42.11], [-5.24, 5.19, 41.17], [-3.61, 0.6, 40.38], [-5.24, 5.19, 38.56], [-3.62, 0.61, 37.81], [-6.86, 5.19, 36.78], [-5.24, 0.6, 36.03], [-6.86, 5.19, 34.18], [-5.22, 0.6, 33.38], [-5.22, 5.18, 32.47], [-3.54, 0.62, 31.63], [-3.62, 2.13, 42.92], [-2.0, 3.66, 42.11], [-1.99, 2.13, 41.17], [-0.37, 3.66, 40.38], [-1.99, 2.13, 38.56], [-0.37, 3.66, 37.81], [-3.62, 2.13, 36.78], [-1.99, 3.66, 36.04], [-3.62, 2.13, 34.21], [-2.0, 3.67, 33.44], [-2.0, 2.13, 32.59], [-0.45, 3.67, 31.62], [-0.37, 2.13, 42.92], [-11.72, 3.66, 42.11], [-11.72, 2.13, 41.17], [-10.1, 3.66, 40.38], [-11.72, 2.13, 38.56], [-10.1, 3.66, 37.81], [-0.38, 2.13, 36.78], [-11.71, 3.66, 36.02], [-0.36, 2.14, 34.2], [-11.73, 3.66, 33.35], [-11.76, 2.14, 32.39], [-10.12, 3.68, 31.53], [-10.1, 2.13, 42.92], [-8.48, 3.66, 42.11], [-8.48, 2.13, 41.17], [-6.86, 3.66, 40.38], [-8.48, 2.13, 38.56], [-6.86, 3.66, 37.81], [-10.1, 2.13, 36.78], [-8.48, 3.66, 36.02], [-10.1, 2.13, 34.13], [-8.47, 3.66, 33.34], [-8.47, 2.13, 32.38], [-6.82, 3.69, 31.57], [-6.86, 2.13, 42.92], [-5.24, 3.66, 42.11], [-5.24, 2.13, 41.17], [-3.61, 3.66, 40.38], [-5.24, 2.13, 38.56], [-3.62, 3.66, 37.81], [-6.86, 2.13, 36.78], [-5.24, 3.66, 36.03], [-6.86, 2.13, 34.15], [-5.23, 3.66, 33.38], [-5.19, 2.13, 32.43], [-3.56, 3.63, 31.61]], "largest_force_eV_per_A": 0.073}, "notes_on_the_results": {"warnings": ["The Fermi level has reached r²SCAN's own conduction band, whose carriers hold it back, so the barriers are less sure. The edges are read just behind the relaxed atoms.", "A negative barrier's size isn't reliable, since the edges were corrected after the charge had settled, and the k-mesh misses the band's extremum. It means that there is little or no barrier, and that the other is about the gap.", "The joined cell has rearranged, moving an atom of Cd in CdSe by 1.4 Å, and another search could end elsewhere.", "The crystals have begun to react or mix, and the values include that. These atoms have lost at least half of their shortest bonds to their own crystal, and are bonded to the other: 1 Se of CdSe (from Cd to Ta)."]}, "run_times": ["structure search with the learned potential PET-MAD and D3 (162 atoms): 187 s on 16 vCPUs (Intel Xeon).", "r²SCAN+rVV10 potentials and edges of a bulk crystal in our DFT code (2 atoms): 6 s on 16 vCPUs (Intel Xeon).", "HSE06 band edges of a bulk crystal in our DFT code (2 atoms): 11 s on 16 vCPUs (Intel Xeon).", "r²SCAN+rVV10 relaxation of a slab in our DFT code, 5 runs (66 to 162 atoms): 71 to 1,245 s each on 16 vCPUs (AMD EPYC, Intel Xeon).", "r²SCAN+rVV10 single point of a slab in our DFT code, 2 runs (162 atoms): 464 to 477 s each on 60 vCPUs (Intel Xeon).", "r²SCAN+rVV10 single point of a slab in our DFT code, 3 runs (66 to 96 atoms): 104 to 437 s each on 16 vCPUs (AMD EPYC, Intel Xeon)."]}